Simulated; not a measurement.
{"formula": "MgMnCr4Se8", "space_group": "F-43m", "property": "effective masses", "method": {"name": "r²SCAN without spin–orbit coupling or phonons, as the bare bands' conductivity masses, averaged over each edge's carriers at 300 K", "program": "The DFT code and BoltzTraP2 26.3.1", "known_error": "We have no test on magnets, whose masses depend strongly on the functional."}, "notes": ["The distance to the next band is the least at one k-point, among the states within 0.1 eV of the edge.", "A density-of-states mass is that of one band with both spins which would hold as many carriers.", "Spin–orbit coupling splits a degenerate valence top, and in our tests on nine cubic crystals made the holes' density-of-states mass 1.8 times lighter.", "The moments are held in their order, which a real crystal may have lost at 300 K. Another order, even of nearly the same energy, can halve or double a heavy mass.", "The remaining notes are on the crystal's structure and ground state.", "r²SCAN can choose the wrong magnetic order, or give one to a crystal that really has none."], "caution": "The crystal's structure or ground state is in some doubt; see the notes after the results.", "structure": {"cell": {"a": 10.688}, "sites": [["Mg", "4a", 0, 0, 0], ["Mn", "4c", 0.25, 0.25, 0.25], ["Cr", "16e", 0.6253, 0.6253, 0.6253], ["Se", "16e", 0.3859, 0.3859, 0.3859], ["Se", "16e", 0.8628, 0.8628, 0.8628]], "relaxed_in": "r²SCAN", "starting_structure": "a guess, made by putting other elements into another crystal's structure, and relaxing or resizing it with learned potentials"}, "values": {"electron_mass_mₑ": 0.66, "electron_density_of_states_mass_mₑ": 0.85, "effective_density_of_conduction_states_at_300_K_per_cm3": 2e+19, "conduction_bottom_at": "X", "distance_to_the_next_conduction_band_of_its_spin_eV": 0.08, "distance_to_the_conduction_bottom_of_the_other_spin_eV": 0.65, "hole_mass_mₑ": 2.4, "hole_density_of_states_mass_mₑ": 3.5, "effective_density_of_valence_states_at_300_K_per_cm3": 1.6e+20, "valence_top_at": "Γ", "distance_to_the_next_valence_band_of_its_spin_eV": 0.0, "distance_to_the_valence_top_of_the_other_spin_eV": 0.58}, "ground_state": {"method": "r²SCAN", "program": "dft", "energy_above_hull_meV_per_atom": 0, "magnetic_order": "ferromagnetic"}, "notes_on_the_results": {"notes": ["Three bands of one spin meet at the valence top.", "The remaining notes are on the crystal's structure and ground state.", "The gap depends on the magnetic order: on the k-points of the final runs in r²SCAN, an order with opposed spins at +14.4 meV per Mn or Cr atom has a gap about 0.4 eV wider than the given order's.", "Without a U, the gap in r²SCAN of a compound with moments on an open d shell can be several times too narrow."]}, "run_times": {"this_property": ["r²SCAN single point with band energies, 6 runs (14 atoms, 128 k-points, spin-polarised): from 14 s (bands at 16 k-points) to 1.8 min (bands at 320 k-points) on 16 vCPUs (AMD EPYC), summing to 5.7 min.", "BoltzTraP2, band interpolation and Boltzmann transport (14 atoms, 7 bands, 204 irreducible k-points): 9 s on 4 vCPUs (Intel Xeon).", "Together these used 91 vCPU-minutes."]}}